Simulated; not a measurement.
{"formula": "La4OsBr4", "space_group": "C2/c", "property": "orbital make-up of the electronic states", "method": {"name": "r²SCAN+rVV10, with Löwdin's projections of the states", "program": "our DFT code", "known_error": "In our tests on 61 crystals, our DFT code and VASP agreed within 0.05 eV on a centre and 1 point on a share nine times in ten, but another choice of orbitals often changes a share by 10 to 60% of itself, and typically moves a centre by 0.1 eV, or by 0.3 for an early metal's d and 0.7 for a metal's p."}, "notes": ["Our DFT code projects the states on free atoms' orbitals, made orthogonal by Löwdin's method, and our own script averages over energy, so counts and shares are approximate.", "A shell's centre is the mean energy of the middle 80% of its filled states, over all its element's atoms, and its marks are the means around their 10% and 90% points. Its count includes its share of the bonds, so a formally empty shell has one too.", "Energies are from the valence-band top, and states are counted down to −12 eV, or −17 for La 5d and Br 4p. A shell may have gaps between its marks, so its centre is a mean and needn't be a level. Weight in a distant band can pull a mark far out, and the centre too.", "The shares of the highest filled and the lowest empty state are means over any states that are degenerate with them. Those within 0.3 eV can differ, since a flatter band nearby can outweigh that state.", "The rest of the states lies in shells that aren't named, such as most elements' outer s, or in no orbital, as between the atoms. Most metals' empty p shells aren't projected on, so their neighbours' counts and shares take in part of that weight.", "The d shell of La is wide enough to take in part of the neighbours' states, so its weight in the filled states can be too high.", "The f shell of La is empty in the free atom, so its count is mixed in from other states, and its weight in the filled states depends much on the projection.", "r²SCAN puts the empty f levels of La too low, so their share of the lowest empty states can be too high.", "These states are calculated without spin–orbit coupling, which would split Br 4p and Os 5d."], "caution": "The crystal's structure or ground state is in some doubt; see the notes after the results.", "structure": {"cell": {"a": 13.301, "b": 13.281, "c": 6.68, "beta": 91.32}, "sites": [["La", "8f", 0.0801, 0.1742, 0.4984], ["La", "8f", 0.1738, 0.0798, 0.0068], ["Os", "4e", 0, -0.0005, 0.25], ["Br", "8f", 0.1102, 0.3016, 0.0402], ["Br", "8f", 0.1983, 0.3909, 0.5441]], "relaxed_in": "r²SCAN+rVV10", "starting_structure": "a guess, made by putting other elements into another crystal's structure, and relaxing or resizing it with learned potentials"}, "values": {"filled_shells": {"La 5d": {"electrons_per_atom": 2.0, "centre_eV": -2.24, "lower_mark_eV": -5.7, "upper_mark_eV": -0.1}, "La 4f": {"electrons_per_atom": 0.2, "centre_eV": -2.18, "lower_mark_eV": -5.1, "upper_mark_eV": -0.2}, "Os 5d": {"electrons_per_atom": 6.8, "centre_eV": -2.07, "lower_mark_eV": -2.5, "upper_mark_eV": -1.5}, "Br 4p": {"electrons_per_atom": 5.3, "centre_eV": -5.23, "lower_mark_eV": -6.0, "upper_mark_eV": -4.5}}, "shares_within_0.3_eV_of_the_valence_band_top_percent": {"La 5d": 78, "La 4f": 5, "Br 4p": 3, "Os 5d": 1, "the rest": 13}, "shares_within_0.3_eV_of_the_conduction_band_bottom_percent": {"La 5d": 75, "La 4f": 12, "Os 5d": 4, "Br 4p": 2, "the rest": 7}, "shares_of_the_highest_filled_state_percent": {"La 5d": 88, "La 4f": 6, "the rest": 5}, "shares_of_the_lowest_empty_state_percent": {"La 5d": 78, "La 4f": 11, "Os 5d": 2, "Br 4p": 1, "the rest": 8}}, "ground_state": {"method": "r²SCAN+rVV10", "program": "our DFT code", "energy_above_hull_meV_per_atom": 44, "magnetic_order": "none"}, "notes_on_the_results": {"notes": ["The remaining notes are on the crystal's structure and ground state.", "In r²SCAN+rVV10, a gap as narrow as this crystal's is often half the real one, or less."]}, "run_times": {"this_property": ["Our DFT code, r²SCAN+rVV10 single point with density of states (18 atoms, 45 k-points, 324-point k-mesh for the density of states): 2.4 min on 16 vCPUs (Intel Xeon)."]}}